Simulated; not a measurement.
{"title": "Diffusion of P through Ni₃Al, as an interstitial", "series": ["Light impurities in Ni₃Al, between the sites", "P in intermetallic compounds, between the sites"], "method": "Plane-wave PAW DFT in VASP 6.6.1, in a neutral periodic cell of the ideal crystal, of fixed size, with no spin–orbit coupling. The supercells have no spin, though PBEsol tested the guest's main structures for a moment. The learned potentials PET-MAD-S 1.6 and PET-OMat-S 1.0 proposed structures and shaped the optimiser's steps, and give none of the values. r²SCAN relaxed them with quicker settings: a coarse 2×2×2 k-mesh, a smearing of 0.2 eV, a cutoff of 400 eV, and softer PAW datasets, some with fewer semicore shells. Those also gave the guest's force constants, by central differences with the host held still. Its final energies are single points at 500 eV, with the recommended or harder datasets, on a 6×6×6 mesh in the coarse mesh's density (Harris's energy), extrapolated from a smearing of 0.1 eV to none. For those each structure was given any symmetry that it had within 0.1 Å, and stretched to those datasets' lattice, which was relaxed at 800 eV. r²SCAN+rVV10, PBEsol and RPBE gave single points at those structures on the coarse mesh, stretched to each one's own lattice (for r²SCAN+rVV10 only to first order, by the pressure), and take r²SCAN's correction for the mesh and its force constants. Each relaxed its own gases and elements.", "search": "Between them the potentials found 20 forms and tried 108 paths. r²SCAN's runs on those that could matter numbered 20 for single points, 1 for relaxations and 2 for searches for saddles. Each new saddle that converged was followed down to its ends. Twenty random cases were searched again, harder and from another seed but with the same potentials. They gave no path that was over 0.02 eV (1%) lower. The guest may push out a host atom that stays near, but the crystal has no other defect. In a real film, grain boundaries are often much faster than the lattice.", "definitions": "A migration barrier is the highest saddle of the lowest path found on which the guest can travel without end in those directions, over its lowest form. Directions are on the conventional cell's three axes. The diffusivity is a lone interstitial's, from harmonic transition-state theory for each hop found, summed over the crystal's network of them. It counts only the guest's own vibrations, and leaves out the host's, tunnelling, recrossing, expansion, melting and changes of phase. The theory fails where a barrier is under a few kT, and an error of 0.1 eV is 0.75 decades at 400 °C. The activation energy and D₀ are those of the tangent to ln D against 1/kT. The permeability is the interstitials' steady flux times a film's thickness, with 1 bar of each named gas on one side and no guest on the other. It assumes a dilute solution, surfaces in equilibrium with the gases, and that no compound of the guest forms, so under a reactive gas it's only a coefficient, to be scaled down to the guest's real activity. A relaxation volume is the defect's swelling of the crystal at a fixed shape: the rise in the cell's pressure times its volume, over the bulk modulus for an even scaling of the perfect crystal. A free crystal's can differ much where the crystal is anisotropic or its atoms shift under pressure, and a small one even in sign. The strain energy is roughly what the even swelling would release, and hasn't been taken off.", "known_errors": "We found no sound measurement for this sort of guest and host, so these values are unchecked. In tests, a still finer mesh moved barriers by up to 0.04 eV (3%) in eight cases, harder datasets at 600 eV by up to 0.01 eV (1%) in six, and a self-consistent density by as much in five. The fine mesh's own correction can be 0.2 eV (about 10%), so the path that the coarse one chose may not be quite the lowest. The cell's size wasn't tested. Relaxation volumes come from the coarse mesh, and were up to 12% off for five interstitials, and probably about 20% for copper's vacancy, though one doubtful test gave 50%. A hop that seemed to lie well under the highest had only one single point, which can miss its top.", "doubts": ["With spin, r²SCAN makes this crystal ferromagnetic. These runs leave that out."], "host": {"name": "Ni₃Al", "structure": "Cu₃Au type", "space_group": "Pm-3m (221)", "r²SCAN lattice constants, Å": [3.523, 3.523, 3.523], "r²SCAN bulk modulus, under a uniform stretch with no relaxation, GPa": 203, "supercell": "108 sites, about 11 Å or more from their images", "formation energy, eV per atom": {"r²SCAN": -0.42, "r²SCAN+rVV10": -0.41, "PBEsol": -0.45, "RPBE": -0.42}, "r²SCAN mean Bader charges, e": {"Ni": -0.68, "Al": 2.03}}, "traps": "In r²SCAN, the Al vacancy binds this guest by 3.76 eV. In r²SCAN, the Ni vacancy binds this guest by 3.21 eV. With vacancies in equilibrium, r²SCAN has at most about 10^-13 of the guests as interstitials at 400 °C. So a measured diffusivity would be that much lower, unless the guest moves faster with vacancies, which wasn't calculated. Such traps lower the effective diffusivity, but not the steady permeation by interstitials.", "values": {"migration barrier in all three dimensions, eV": {"static": {"r²SCAN": 1.74, "r²SCAN+rVV10": 1.75, "PBEsol": 1.86, "RPBE": 1.62}, "with zero-point energies": {"r²SCAN": 1.69, "r²SCAN+rVV10": 1.7, "PBEsol": 1.81, "RPBE": 1.57}}, "agreement": "r²SCAN, r²SCAN+rVV10, PBEsol and RPBE put the lowest static barrier from 1.62 to 1.86 eV, a spread of 14% of r²SCAN's value.", "diffusivity": {"log₁₀ D, with D in m²/s": {"100 °C": {"r²SCAN": -28.5, "r²SCAN+rVV10": -28.6, "PBEsol": -30.0, "RPBE": -26.8}, "400 °C": {"r²SCAN": -18.1, "r²SCAN+rVV10": -18.2, "PBEsol": -18.9, "RPBE": -17.2}, "800 °C": {"r²SCAN": -13.3, "r²SCAN+rVV10": -13.4, "PBEsol": -13.8, "RPBE": -12.8}}, "activation energy at 400 °C, eV": {"r²SCAN": 1.72, "r²SCAN+rVV10": 1.73, "PBEsol": 1.83, "RPBE": 1.6}, "log₁₀ D₀ at 400 °C, with D₀ in m²/s": {"r²SCAN": -5.3, "r²SCAN+rVV10": -5.3, "PBEsol": -5.2, "RPBE": -5.2}}, "log₁₀ of the permeability, in atoms m⁻¹ s⁻¹": {"under P₂": {"100 °C": {"r²SCAN": 1.3, "r²SCAN+rVV10": 2.7, "PBEsol": 6.6, "RPBE": 1.6}, "400 °C": {"r²SCAN": 8.7, "r²SCAN+rVV10": 9.5, "PBEsol": 11.6, "RPBE": 8.9}, "800 °C": {"r²SCAN": 12.2, "r²SCAN+rVV10": 12.7, "PBEsol": 14.0, "RPBE": 12.3}}, "under PH₃ and H₂": {"100 °C": {"r²SCAN": -5.0, "r²SCAN+rVV10": -3.6, "PBEsol": -1.1, "RPBE": -2.6}, "400 °C": {"r²SCAN": 7.7, "r²SCAN+rVV10": 8.4, "PBEsol": 9.8, "RPBE": 9.0}, "800 °C": {"r²SCAN": 13.7, "r²SCAN+rVV10": 14.1, "PBEsol": 15.0, "RPBE": 14.5}}}}, "the lowest form, in r²SCAN": {"form": "The guest lies 1.76 Å from the nearest site, which is one of Ni.", "guest's nearest atoms' distances, Å": {"Ni": [2.02, 2.02, 2.02, 2.02, 2.02, 2.02]}, "guest's Bader charge, e": -0.11, "guest's Bader volume, Å³": 10.7, "quanta of the guest's vibrations, meV": [60, 60, 60], "relaxation volume, Å³": 19.4, "strain energy of the fixed cell, eV": 0.2, "atoms around the guest (x y z from it, Å)": "Ni 0.00 0.00 -2.02; Ni 0.00 -2.02 0.00; Ni -2.02 0.00 0.00; Ni 2.02 0.00 0.00; Ni 0.00 2.02 0.00; Ni 0.00 0.00 2.02; Al -1.81 -1.81 -1.81; Al 1.81 -1.81 -1.81; Al -1.81 1.81 -1.81; Al 1.81 1.81 -1.81; Al -1.81 -1.81 1.81; Al 1.81 -1.81 1.81; Al -1.81 1.81 1.81; Al 1.81 1.81 1.81"}, "the highest saddle for travel in all three dimensions, in r²SCAN": {"on a hop in which": "an atom of Ni moves 0.76 Å, an atom of Ni moves 0.66 Å and the guest moves 0.64 Å", "form": "The guest is on a site of Ni, 0.47 Å from its centre. Site with no atom of its own within 0.7 Å: Ni (2.9 Å from the guest). An atom of Ni (2.0 Å from the guest) lies off the sites, or shares one. An atom of Ni (3.6 Å from the guest) lies off the sites, or shares one.", "guest's nearest atoms' distances, Å": {"Ni": [2.0, 2.12, 2.27, 2.3, 2.3], "Al": [2.44, 2.44]}, "guest's Bader charge, e": -0.68, "guest's Bader volume, Å³": 13.6, "quanta of the guest's vibrations across the path, meV": [34, 50], "relaxation volume, Å³": 19.4, "strain energy of the fixed cell, eV": 0.2, "atoms around the guest (x y z from it, Å)": "Ni 0.00 -0.73 -1.87; Ni 0.00 1.56 1.44; Ni 0.00 -1.83 1.34; Ni -1.73 1.46 -0.40; Ni 1.73 1.46 -0.40; Al -1.93 -0.21 1.48; Al 1.93 -0.21 1.48; Ni -1.74 -1.89 -0.47; Ni 1.74 -1.89 -0.47; Ni 0.00 1.60 -2.25; Al -2.08 -0.12 -2.32; Al 2.08 -0.12 -2.32; Ni 0.00 -0.19 3.17; Ni 0.00 3.31 -0.42"}, "path": {"about": "These hops can be repeated without end, with any steps between forms that differ by under 0.35 Å, which are taken to have no barrier and aren't listed. Energies here are r²SCAN's with the quicker settings, which can be 0.1 eV or more off, over form A, which is the lowest. A form with no energy wasn't fully relaxed in DFT, and its shape may be a learned potential's.", "forms": {"A": {"energy, eV": 0.0, "form": "The guest lies 1.76 Å from the nearest site, which is one of Ni.", "guest's nearest atoms' distances, Å": {"Ni": [2.02, 2.02, 2.02, 2.02, 2.02, 2.02]}}, "B": {"energy, eV": null, "form": "The guest is on a site of Ni, 0.41 Å from its centre. Site with no atom of its own within 0.7 Å: Ni (2.9 Å from the guest). An atom of Ni (2.0 Å from the guest) lies off the sites, or shares one. An atom of Ni (3.6 Å from the guest) lies off the sites, or shares one.", "guest's nearest atoms' distances, Å": {"Ni": [2.03, 2.13, 2.26, 2.26, 2.36, 2.49], "Al": [2.51, 2.51]}}, "C": {"energy, eV": null, "form": "The guest lies 0.82 Å from the nearest site, which is one of Ni. Site with no atom of its own within 0.7 Å: Ni (0.8 Å from the guest). An atom of Ni (1.9 Å from the guest) lies off the sites, or shares one.", "guest's nearest atoms' distances, Å": {"Ni": [1.94, 2.09, 2.09, 2.47, 2.47, 2.47, 2.47], "Al": [2.33, 2.33]}}}, "hops": [{"from": "A", "to": "B", "in which": "an atom of Ni moves 1.56 Å and the guest moves 1.47 Å", "top, eV": 1.81}, {"from": "B", "to": "C", "in which": "an atom of Ni moves 0.76 Å, an atom of Ni moves 0.66 Å and the guest moves 0.64 Å", "top, eV": 1.81}, {"from": "C", "to": "B", "in which": "an atom of Ni moves 0.76 Å, an atom of Ni moves 0.66 Å and the guest moves 0.64 Å", "top, eV": 1.81}, {"from": "B", "to": "A", "in which": "an atom of Ni moves 1.56 Å and the guest moves 1.47 Å", "top, eV": 1.81}]}, "run_times": ["a perfect crystal, relaxed in r²SCAN in VASP, 4 runs (1 to 4 atoms): 50 to 210 s each on 32 vCPUs (AMD EPYC, Intel Xeon).", "a perfect crystal, relaxed in PBEsol in VASP, 3 runs (1 to 4 atoms): 27 to 46 s each on 32 vCPUs (AMD EPYC, Intel Xeon).", "a perfect crystal, relaxed in RPBE in VASP, 3 runs (1 to 4 atoms): 27 to 111 s each on 32 vCPUs (AMD EPYC, Intel Xeon).", "a perfect crystal, relaxed in r²SCAN+rVV10 in VASP, 3 runs (1 to 4 atoms): 52 to 128 s each on 32 vCPUs (AMD EPYC, Intel Xeon).", "a reference gas, relaxed in r²SCAN in VASP, with its vibrations, 3 runs (2 to 4 atoms): 186 to 377 s each on 16 vCPUs (AMD EPYC).", "a reference gas, relaxed in PBEsol in VASP, with its vibrations, 3 runs (2 to 4 atoms): 65 to 195 s each on 16 vCPUs (AMD EPYC, Intel Xeon).", "a reference gas, relaxed in RPBE in VASP, with its vibrations, 3 runs (2 to 4 atoms): 90 to 153 s each on 16 vCPUs (AMD EPYC).", "a reference gas, relaxed in r²SCAN+rVV10 in VASP, with its vibrations, 3 runs (2 to 4 atoms): 446 to 859 s each on 16 vCPUs (AMD EPYC).", "single points in r²SCAN and r²SCAN+rVV10 in VASP, with Bader charges by critic2, and r²SCAN's levels on the fine mesh, 4 runs (108 to 109 atoms): 2,007 to 4,603 s each on 32 vCPUs (AMD EPYC, Intel Xeon).", "a PBEsol single point in VASP, on the coarse mesh, 4 runs (108 to 109 atoms): 534 to 780 s each on 16 vCPUs (AMD EPYC, Intel Xeon).", "a RPBE single point in VASP, on the coarse mesh, 4 runs (108 to 109 atoms): 797 to 937 s each on 16 vCPUs (AMD EPYC, Intel Xeon).", "a search for forms and paths with the learned potential PET-MAD-S 1.6, which only proposes structures (109 atoms): 942 s on 8 vCPUs (Intel Xeon).", "a search for forms and paths with the learned potential PET-OMat-S 1.0, which only proposes structures (109 atoms): 526 s on 8 vCPUs (AMD EPYC).", "the choice of the next runs, with any further paths from the learned potential PET-MAD-S 1.6, 6 runs: 2 to 47 s each on 4 vCPUs (AMD EPYC, Intel Xeon).", "a r²SCAN single point in VASP, to screen a proposed structure, 20 runs (109 atoms): 748 to 1,695 s each on 16 vCPUs (AMD EPYC, Intel Xeon).", "a r²SCAN relaxation in VASP, with the guest's force constants (109 atoms): 1,683 s on 32 vCPUs (AMD EPYC).", "a r²SCAN search for a saddle in VASP, with the guest's force constants and a descent to its ends, 2 runs (109 atoms): 7,795 to 8,541 s each on 32 vCPUs (AMD EPYC, Intel Xeon).", "PBEsol single points in VASP, with and without spin, 2 runs (109 atoms): 1,945 to 2,222 s each on 16 vCPUs (AMD EPYC, Intel Xeon)."]}